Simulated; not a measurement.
{"formula": "Cm4O3Br4", "space_group": "Pmm2", "property": "effective masses", "method": {"name": "r²SCAN+rVV10 without spin–orbit coupling or phonons, as the bare bands' conductivity masses, averaged over each edge's carriers at 300 K", "program": "The DFT code and BoltzTraP2 26.3.1"}, "notes": ["The layers lie in the ab plane.", "A carrier's mass is the harmonic mean over directions.", "The distance to the next band is the least at one k-point, among the states within 0.1 eV of the edge.", "A density-of-states mass is that of one band with both spins which would hold as many carriers.", "The moments are held in their order, which a real crystal may have lost at 300 K. Another order, even of nearly the same energy, can halve or double a heavy mass.", "Values are capped at 50 mₑ. A heavier mass is only rough, and the interpolation's noise can make it far too light.", "In reality an actinide's 5f bands are much changed by spin–orbit coupling and by correlation, which are left out, so the figures for any edge that is made of them are only a rough guide.", "Coordinates of k are in the reciprocal axes of the conventional cell.", "The remaining notes are on the crystal's structure and ground state.", "Nearly all the compounds of Cm from which the hull is built are copies of like elements' compounds, so a missing competing phase is likelier than usual.", "r²SCAN+rVV10 can choose the wrong magnetic order, or give one to a crystal that really has none."], "caution": "Some of these results are doubtful; see the notes after them.", "values": {"electron_mass_mₑ": 2.3, "electron_masses_by_direction_mₑ": {"along b": 1.5, "along a": 1.7, "along c": 14}, "electron_mass_within_layers_mₑ": 1.6, "electron_density_of_states_mass_mₑ": 2.1, "effective_density_of_conduction_states_at_300_K_per_cm3": 7.7e+19, "conduction_bottom_at": "Γ", "distance_to_the_next_conduction_band_of_its_spin_eV": 0.08, "distance_to_the_conduction_bottom_of_the_other_spin_eV": 0.03, "hole_mass_mₑ": 3.1, "hole_masses_by_direction_mₑ": {"along b": 1.9, "along a": 2.4, "along c": "over 50"}, "hole_mass_within_layers_mₑ": 2.1, "hole_density_of_states_mass_mₑ": 2.5, "effective_density_of_valence_states_at_300_K_per_cm3": 1e+20, "valence_top_at": "zone-boundary point k = (0.5, 0, 0.5)", "distance_to_the_next_valence_band_of_its_spin_eV": 2.99, "distance_to_the_valence_top_of_the_other_spin_eV": 0.24}, "structure": {"cell": {"a": 3.888, "b": 7.791, "c": 8.07}, "sites": [["Cm", "1a", 0, 0, 0], ["Cm", "1b", 0, 0.5, 0.0092], ["Cm", "2h", 0.5, 0.2523, 0.6988], ["O", "1c", 0.5, 0, 0.8502], ["O", "2g", 0, 0.2591, 0.8517], ["Br", "1a", 0, 0, 0.508], ["Br", "1b", 0, 0.5, 0.507], ["Br", "2h", 0.5, 0.2468, 0.1967]], "relaxed_in": "r²SCAN+rVV10", "starting_structure": "a guess, made by putting other elements into another crystal's structure, with its cell estimated from like compounds, by learned potentials and a fit to DFT's volumes"}, "ground_state": {"method": "r²SCAN+rVV10", "program": "dft", "energy_above_hull_meV_per_atom": 13, "magnetic_order": "ferrimagnetic"}, "notes_on_the_results": {"notes": ["Holes, whose edge lies at the zone-boundary point k = (0.5, 0, 0.5): 1.90 mₑ along b, 2.39 along a and 99 along c, with a harmonic mean of 3.14. Within the layers the mass runs from 1.90 mₑ along b to 2.39 along a, with a harmonic mean of 2.12. Their density-of-states mass, that of one band with both spins which would hold as many carriers as all their valleys do, is 2.53 mₑ. At the edge's own wavevector, the next band of its spin lies 3.11 eV lower. Among the states within 0.1 eV of the edge, that vertical distance falls to about 2.99 eV. The other spin's edge lies about 0.24 eV lower.", "The remaining notes are on the crystal's structure and ground state.", "Its opposed Cm moments are equal, as in an antiferromagnet, and it counts as ferrimagnetic only because no symmetry relates their sites.", "At its size, the gap in r²SCAN+rVV10 is typically 20 to 40% too narrow, by our tests, and can be under half the real one."], "on_the_method": {"known_error": "We have no test on magnets or on bands as narrow as its holes', whose masses depend strongly on the functional, and whose real carriers often hop as small polarons."}}, "run_times": {"this_property": ["r²SCAN+rVV10 single point with band energies, 5 runs (11 atoms, 192 k-points, spin-polarised): from 58 s to 2.0 min (both of those: bands at 320 k-points) on 16 vCPUs, summing to 7.2 min.", "BoltzTraP2, band interpolation and Boltzmann transport (11 atoms, 16 bands, 539 irreducible k-points): 7 s on 4 vCPUs (AMD EPYC).", "Together these used 1.9 vCPU-hours."]}}